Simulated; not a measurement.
{"material": "amorphous Si₅₈La₂₄Al₁₈ oxide", "family": "silicate, aluminate and oxynitride glasses", "design": {"Al": 18, "Mg": 0, "Sr": 0, "La": 24, "Y": 0, "Sc": 0, "Ta": 0, "Ti": 0, "nitrogen": 0}, "nominal_atomic_percent": {"Si": 20.79, "La": 8.6, "Al": 6.45, "O": 64.16}, "method": "One small cell of this glass, which a learned potential quenched from the melt. r²SCAN in the DFT code relaxed the atoms without spin, in a cell whose volume the potential had set, and HSE06 was run on the result. A gap lies between a cell's highest filled and lowest empty levels at Γ, so tail and defect states count. The formation energy is from the elements' crystals and O₂ and N₂ molecules, with no correction. The quench is many orders of magnitude faster than any real melt's, and the glass has no hydrogen or pores, so a deposited film may be denser or lighter. This composition may crystallise or unmix when it is really melted.", "check_against_measurements": "None of these values has been checked against measurements.", "atoms_in_the_cell": {"Al": 5, "La": 7, "O": 50, "Si": 16}, "shows_crystalline_order": false, "formation_energy_ev_per_atom": -3.168, "r2scan_gap_ev": 4.478, "hse06_gap_ev": 5.917, "relaxation": {"converged": true, "steps": 6, "energy_change_ev": -0.126, "largest_force_left_ev_per_angstrom": 0.045}, "structure_from_the_learned_potential": {"cubic_cell_side_angstrom": 10.461, "positions_angstrom": {"Al": [[10.042, 2.414, 1.796], [0.881, 6.548, 3.454], [4.451, 10.44, 3.898], [8.814, 5.113, 2.705], [6.779, 10.219, 6.315]], "La": [[0.757, 3.639, 5.711], [6.134, 3.075, 1.505], [3.629, 8.713, 6.815], [8.972, 4.303, 9.091], [8.862, 7.142, 5.613], [0.612, 10.197, 4.014], [5.276, 2.128, 7.98]], "O": [[4.344, 6.225, 10.207], [2.472, 1.775, 9.774], [2.127, 7.237, 7.873], [0.136, 6.431, 9.645], [4.749, 2.909, 6.06], [5.074, 6.805, 4.462], [9.087, 6.003, 1.204], [1.688, 2.223, 7.269], [10.172, 8.531, 0.801], [6.266, 0.191, 0.33], [1.126, 10.349, 8.68], [1.12, 6.564, 1.733], [7.427, 2.151, 9.558], [8.602, 3.422, 2.094], [3.022, 3.269, 4.159], [9.405, 0.314, 7.35], [9.922, 0.628, 1.699], [6.043, 7.985, 0.753], [4.681, 4.959, 7.952], [6.042, 5.342, 1.5], [10.189, 5.239, 3.872], [10.408, 5.68, 7.19], [4.928, 3.511, 10.02], [0.811, 2.485, 3.071], [5.173, 10.233, 5.56], [5.389, 9.746, 2.627], [5.081, 1.778, 3.536], [10.117, 8.226, 7.778], [5.544, 4.224, 3.904], [8.701, 10.223, 9.939], [9.955, 1.592, 5.121], [2.52, 4.395, 9.701], [1.159, 9.685, 6.183], [3.599, 0.426, 7.907], [5.434, 7.459, 7.454], [7.846, 8.982, 5.758], [6.616, 0.003, 8.159], [7.246, 5.587, 8.506], [2.451, 6.397, 4.202], [7.581, 5.856, 3.767], [7.935, 9.417, 1.897], [6.572, 5.498, 6.071], [10.46, 7.96, 4.051], [0.421, 3.131, 0.375], [2.759, 0.763, 3.343], [7.402, 1.418, 6.116], [4.03, 7.082, 2.143], [9.288, 3.044, 7.146], [3.396, 8.834, 4.196], [2.891, 2.929, 1.525]], "Si": [[4.103, 4.817, 9.491], [6.154, 5.614, 4.499], [5.971, 5.964, 7.569], [9.21, 9.808, 0.965], [0.605, 6.874, 8.115], [4.634, 2.992, 4.506], [8.974, 1.604, 6.419], [10.37, 6.904, 0.754], [3.703, 7.304, 3.698], [2.179, 1.104, 8.315], [5.185, 6.633, 1.083], [6.358, 9.411, 1.442], [2.038, 3.094, 0.105], [0.197, 9.76, 7.484], [7.322, 0.513, 9.54], [2.413, 2.318, 2.965]]}}, "structure_relaxed_by_dft": {"cubic_cell_side_angstrom": 10.461, "positions_angstrom": {"Al": [[10.052, 2.412, 1.795], [0.902, 6.542, 3.472], [4.461, 10.408, 3.901], [8.842, 5.099, 2.715], [6.798, 10.26, 6.277]], "La": [[0.776, 3.631, 5.734], [6.118, 3.065, 1.489], [3.648, 8.697, 6.845], [9.003, 4.369, 9.084], [8.838, 7.171, 5.621], [0.6, 10.173, 4.017], [5.267, 2.134, 7.959]], "O": [[4.365, 6.229, 10.19], [2.495, 1.767, 9.768], [2.108, 7.238, 7.862], [0.135, 6.49, 9.669], [4.695, 2.948, 6.056], [5.104, 6.786, 4.476], [9.115, 6.025, 1.236], [1.679, 2.239, 7.3], [10.164, 8.564, 0.837], [6.235, 0.164, 0.284], [1.111, 10.352, 8.68], [1.142, 6.617, 1.75], [7.406, 2.147, 9.574], [8.617, 3.42, 2.093], [3.012, 3.242, 4.146], [9.399, 0.354, 7.337], [9.883, 0.642, 1.691], [6.068, 7.954, 0.741], [4.63, 4.948, 7.95], [6.057, 5.316, 1.471], [10.221, 5.217, 3.876], [10.376, 5.688, 7.256], [4.923, 3.508, 10.019], [0.823, 2.44, 3.062], [5.182, 10.252, 5.565], [5.377, 9.733, 2.602], [5.091, 1.763, 3.546], [10.108, 8.252, 7.744], [5.515, 4.21, 3.882], [8.684, 10.23, 9.923], [9.959, 1.648, 5.141], [2.522, 4.396, 9.73], [1.148, 9.738, 6.175], [3.579, 0.427, 7.878], [5.48, 7.434, 7.447], [7.88, 9.05, 5.685], [6.615, 0.026, 8.127], [7.191, 5.504, 8.52], [2.479, 6.386, 4.208], [7.595, 5.811, 3.792], [7.908, 9.43, 1.871], [6.551, 5.428, 6.08], [0.012, 7.939, 4.099], [0.439, 3.126, 0.381], [2.764, 0.729, 3.344], [7.397, 1.479, 6.113], [4.064, 7.061, 2.15], [9.284, 3.08, 7.158], [3.427, 8.809, 4.214], [2.9, 2.901, 1.529]], "Si": [[4.097, 4.813, 9.498], [6.16, 5.571, 4.505], [5.943, 5.921, 7.563], [9.18, 9.83, 0.951], [0.592, 6.911, 8.129], [4.624, 2.98, 4.502], [8.968, 1.648, 6.427], [10.38, 6.941, 0.784], [3.736, 7.283, 3.71], [2.17, 1.091, 8.32], [5.196, 6.621, 1.069], [6.336, 9.403, 1.411], [2.053, 3.08, 0.113], [0.184, 9.792, 7.472], [7.304, 0.513, 9.519], [2.422, 2.277, 2.959]]}}, "run_times": ["a learned potential's quench at 7 K/ps in LAMMPS, 4 melts to a run, 4 runs (399 atoms): 4,642 to 4,747 s each on 4 vCPUs (Intel Xeon).", "a learned potential's quench of 6 small cells in LAMMPS (81 atoms): 253 s on 4 vCPUs (Intel Xeon).", "r²SCAN relaxation, 6 runs (78 to 81 atoms): 21 to 80 s each on 16 vCPUs (AMD EPYC, Intel Xeon).", "r²SCAN single point, 6 runs (78 to 81 atoms): 6 to 12 s each on 16 vCPUs (AMD EPYC, Intel Xeon).", "HSE06 single point, 6 runs (78 to 81 atoms): 12 to 26 s each on 16 vCPUs (AMD EPYC, Intel Xeon)."]}